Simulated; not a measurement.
{"material": "P4mm BaTiO₃(100) on I4/mmm SnF₄(001)", "family": "junctions of semiconductors and insulators", "design": {"substrate": "SnF4", "film": "BaTiO3", "fit": 1}, "method": "One abrupt interface between two stoichiometric slabs in vacuum, at 0 K, with the film strained to the substrate. Indices are on the axes of each space group's standard setting. Each crystal was relaxed beforehand in r²SCAN+rVV10 in VASP. The learned potential PET-MAD ranked its faces and endings, and with D3 chose the arrangement, and but for magnetic metals and some other magnets set the film's thinning and inner displacements and each slab's far face, which DFT holds as they are. r²SCAN+rVV10 in our DFT code (PAW, 480 eV, dipole correction) relaxed up to 6 Å on each side of the interface, and the same atoms of each slab alone, for up to three pairs of endings. The values are those of the pair with the highest work of separation less the cost of its two cuts, which is the potential's less what the bare slabs gain in DFT. Band edges are those of the unstrained bulk crystals in HSE06, plus any spin–orbit shift from r²SCAN in VASP, lined up by the atoms' potentials in each slab's middle, and followed to the interface along any field there.", "check_against_measurements": {"summary": "The valence offsets were compared with published measurements on 103 pairs, whatever face was measured, and the conduction offsets on 40, many of them derived from measured gaps. They were 0.91 and 0.93 eV off (root mean square). Half of the valence offsets were within 0.38 eV, but 19 missed by over 1 eV, and the worst by 3.9 eV. Sorted afterwards, those with a face that is said to be made neutral by a partly filled plane, or with a warning of a field, did no better than predicting no change, and those with a gap of over 6 eV were about 1.2 eV off. The work and the dipole are unchecked. About a fifth of the library was added after this comparison: most of its magnets, ordered alloys and semimetals, every crystal of over 24 atoms, and those with Pr, Nd or a noble gas.", "properties": {"valence offset": {"bar": "missed, with a mean error in a change of 0.92 eV, against a bar of 0.35 and 1.76 for predicting no change", "least_change_taken_as_resolved": "0.95 eV"}, "conduction offset": {"bar": "missed, with a mean error in a change of 0.70 eV, against a bar of 0.35 and 1.42 for predicting no change", "least_change_taken_as_resolved": "0.95 eV"}}}, "known_limit": "Our DFT code often warns that a k-mesh, which is shifted off Γ, lacks the crystal's symmetry. For 107 bulk crystals with that warning, the HSE06 gaps were within 0.1 eV of VASP's. Its effect on the slabs is untested.", "warnings": ["Nothing tests how far the two crystals would react in time, or whether this interface could be grown. Other faces, endings or oxygen contents can give very different values."], "caution": "Some of these results are doubtful; see the notes after them.", "substrate": {"formula": "SnF4", "space_group": "I4/mmm", "lattice_lengths_A": [4.065, 4.065, 7.606], "face": "(001)", "cells_in_the_ending": 1, "outer_planes_before_relaxing": "F, SnF₂ at 1.9 Å", "on_the_relaxed_bare_face": "each element's outermost atom lies at a depth of 0.0 Å for F and 1.9 Å for Sn", "hse06_gap_eV": 5.54, "r2scan_rvv10_gap_without_spin_orbit_coupling_eV": 4.07, "spin_orbit_coupling_included": true, "bare_ionisation_energy_eV": 12.5, "bare_electron_affinity_eV": 6.96}, "film": {"formula": "BaTiO3", "space_group": "P4mm", "lattice_lengths_A": [3.976, 3.976, 4.038], "face": "(100)", "cells_in_the_ending": 1, "outer_planes_before_relaxing": "TiO₂, BaO at 2.0 Å", "on_the_relaxed_bare_face": "each element's outermost atom lies at a depth of 0.0 Å for O, 0.1 Å for Ti and 1.9 Å for Ba", "note": "The lattice lengths are the unstrained crystal's, and the bare levels the strained film's.", "hse06_gap_eV": 3.28, "r2scan_rvv10_gap_without_spin_orbit_coupling_eV": 2.21, "spin_orbit_coupling_included": true, "bare_ionisation_energy_eV": 7.38, "bare_electron_affinity_eV": 4.09}, "fit": "1 cell of BaTiO₃(100) on 1 of SnF₄(001), with [001] along [100], in 16.5 Å² and 50 atoms; the film is strained by +2.2% and +0.7% in the plane and −0.7% along its normal", "values": {"valence_offset_eV": 4.35, "conduction_offset_eV": 2.09, "work_of_separation_J_per_m2": 0.58, "shortest_distance_across_A": 2.18, "interface_dipole_eV": -0.78, "alignment": "staggered (type II), with the lower conduction edge in SnF₄ and the higher valence edge in BaTiO₃"}, "standard_errors": {}, "definitions": {"valence_offset_eV": "The film's valence edge less the substrate's.", "conduction_offset_eV": "The film's conduction edge less the substrate's.", "work_of_separation_J_per_m2": "The energy to part the interface into two relaxed slabs, with the film still strained.", "shortest_distance_across_A": "The shortest distance between an atom of the substrate and one of the film.", "interface_dipole_eV": "How far joining raises the film's levels against the substrate's, from where a common vacuum level puts them."}, "search": ["the learned potential PET-MAD, with D3's dispersion, relaxed 32 placings of 2 pairs of endings, and has a work of separation of 0.94 J/m² for this one", "SnF₄ ends, before relaxing and in one cell of its face, in F, SnF₂ at 1.9 Å", "BaTiO₃ ends, before relaxing and in one cell of its face, in TiO₂, BaO at 2.0 Å"], "other_endings": ["in the same DFT with BaTiO₃ ending in BaO, TiO₂ at 2.0 Å, which ranks 0.04 J/m² behind: valence offset +4.93 eV, conduction offset +2.67 eV, dipole −3.61 eV and work of separation 0.54 J/m², with a bare ionisation energy of 3.96 eV for BaTiO₃ and Ba–F nearest across (its joined cell's furthest atom, of F, moved 0.10 Å; less sure, for a field in a slab and charge in r²SCAN's own bands)"], "bonding": "shortest distance across 2.18 Å (Ti–F, the film's atom first); contacts within 1.17 times their covalent radii and 0.7 Å of both atoms' shortest: Ti–F 6.1 per nm² at 2.18 Å", "structure": {"cell_A": [[4.065, 0.0, 0.0], [0.0, 4.065, 0.0], [0.0, 0.0, 53.76]], "symbols": "F Sn F F F F Sn F F F F Sn F F F F Sn F F F F Sn F F F Ba O Ti O O Ba O Ti O O Ba O Ti O O Ba O Ti O O Ba O Ti O O", "substrate_atoms": 25, "positions_from_the_learned_potential_A": [[4.05, 0.0, 7.46], [4.06, 4.06, 9.33], [4.06, 2.03, 9.32], [2.03, 4.06, 9.32], [4.06, 0.0, 11.23], [2.03, 2.03, 11.36], [2.03, 2.03, 13.25], [2.03, 0.0, 13.25], [0.0, 2.03, 13.25], [2.03, 2.03, 15.15], [0.0, 0.0, 15.15], [0.0, 0.0, 17.05], [0.0, 2.03, 17.05], [2.03, 0.0, 17.05], [4.06, 4.06, 18.95], [2.03, 2.03, 18.96], [2.03, 2.03, 20.86], [2.03, 0.0, 20.86], [0.0, 2.03, 20.86], [2.03, 2.03, 22.77], [4.06, 0.0, 22.76], [0.01, 0.01, 24.64], [0.01, 2.04, 24.8], [2.04, 0.0, 24.8], [0.01, 0.02, 26.57], [2.24, 1.85, 46.24], [0.1, 3.98, 46.3], [0.23, 3.85, 44.42], [2.12, 3.94, 44.41], [0.14, 1.96, 44.41], [2.22, 1.86, 42.39], [0.11, 3.98, 42.4], [0.25, 3.83, 40.44], [2.1, 3.97, 40.44], [0.13, 1.99, 40.44], [2.22, 1.86, 38.47], [0.11, 3.97, 38.47], [0.25, 3.83, 36.49], [2.1, 3.97, 36.49], [0.13, 1.99, 36.49], [2.22, 1.86, 34.52], [0.11, 3.97, 34.52], [0.26, 3.82, 32.52], [2.1, 3.95, 32.56], [0.13, 1.98, 32.56], [2.24, 1.85, 30.49], [0.11, 3.97, 30.6], [0.29, 3.79, 28.67], [2.07, 3.95, 28.66], [0.14, 2.01, 28.66]], "relaxed_positions_A": [[4.05, 0.0, 7.46], [4.06, 4.06, 9.33], [4.06, 2.03, 9.32], [2.03, 4.06, 9.32], [4.06, 0.0, 11.23], [2.03, 2.03, 11.36], [2.03, 2.03, 13.25], [2.03, 0.0, 13.25], [0.0, 2.03, 13.25], [2.03, 2.03, 15.15], [0.0, 0.0, 15.15], [0.0, 0.0, 17.05], [0.0, 2.03, 17.05], [2.03, 0.0, 17.05], [4.06, 4.06, 18.95], [2.03, 2.03, 18.96], [2.03, 2.03, 20.86], [2.03, 0.0, 20.86], [0.0, 2.03, 20.86], [2.03, 2.03, 22.76], [4.07, 0.0, 22.75], [0.0, 0.0, 24.64], [0.0, 2.04, 24.74], [2.04, 0.0, 24.74], [-0.0, 0.01, 26.55], [2.25, 1.84, 46.24], [0.11, 3.97, 46.3], [0.25, 3.83, 44.42], [2.13, 3.93, 44.41], [0.15, 1.94, 44.41], [2.23, 1.85, 42.39], [0.12, 3.96, 42.4], [0.26, 3.81, 40.44], [2.11, 3.96, 40.44], [0.14, 1.97, 40.44], [2.23, 1.85, 38.47], [0.12, 3.96, 38.47], [0.26, 3.81, 36.49], [2.11, 3.96, 36.49], [0.14, 1.97, 36.49], [2.23, 1.85, 34.52], [0.12, 3.96, 34.52], [0.27, 3.81, 32.57], [2.11, 3.94, 32.55], [0.14, 1.97, 32.55], [2.23, 1.85, 30.52], [0.11, 3.97, 30.58], [0.27, 3.81, 28.7], [2.07, 3.96, 28.63], [0.12, 2.01, 28.63]], "largest_force_eV_per_A": 0.004}, "notes_on_the_results": {"warnings": ["In the slab of BaTiO₃, the elements' potentials have shifted from the bulk's by amounts that differ by 0.38 eV, and their mean places its edges.", "The joined cell has next to no gap in r²SCAN, so the offsets depend on how the states there are filled."]}, "run_times": ["structure search with the learned potential PET-MAD and D3 (50 atoms): 187 s on 16 vCPUs (AMD EPYC).", "r²SCAN+rVV10 potentials and edges of a bulk crystal in our DFT code, 2 runs (5 atoms): 5 to 7 s each on 16 vCPUs (AMD EPYC, Intel Xeon).", "HSE06 band edges of a bulk crystal in our DFT code, 2 runs (5 atoms): 6 to 14 s each on 16 vCPUs (AMD EPYC, Intel Xeon).", "r²SCAN+rVV10 relaxation of a slab in our DFT code, 5 runs (25 to 50 atoms): 25 to 262 s each on 16 vCPUs (AMD EPYC, Intel Xeon).", "r²SCAN+rVV10 single point of a slab in our DFT code, 5 runs (25 to 50 atoms): 16 to 89 s each on 16 vCPUs (Intel Xeon)."]}